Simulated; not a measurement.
{"material": "C2/m Al₂O₃(100) on I-42d CuAlTe₂(103)", "family": "junctions of semiconductors and insulators", "design": {"substrate": "CuAlTe2", "film": "Al2O3 C2/m", "fit": 1}, "method": "One abrupt interface between two stoichiometric slabs in vacuum, at 0 K, with the film strained to the substrate. Indices are on the axes of each space group's standard setting. Each crystal was relaxed beforehand in r²SCAN+rVV10 in VASP. The learned potential PET-MAD ranked its faces and endings, and with D3 chose the arrangement, and but for magnetic metals and some other magnets set the film's thinning and inner displacements and each slab's far face, which DFT holds as they are. r²SCAN+rVV10 in our DFT code (PAW, 480 eV, dipole correction) relaxed up to 6 Å on each side of the interface, and the same atoms of each slab alone, for up to three pairs of endings. The values are those of the pair with the highest work of separation less the cost of its two cuts, which is the potential's less what the bare slabs gain in DFT. Band edges are those of the unstrained bulk crystals in HSE06, plus any spin–orbit shift from r²SCAN in VASP, lined up by the atoms' potentials in each slab's middle, and followed to the interface along any field there.", "check_against_measurements": {"summary": "The valence offsets were compared with published measurements on 103 pairs, whatever face was measured, and the conduction offsets on 40, many of them derived from measured gaps. They were 0.91 and 0.93 eV off (root mean square). Half of the valence offsets were within 0.38 eV, but 19 missed by over 1 eV, and the worst by 3.9 eV. Sorted afterwards, those with a face that is said to be made neutral by a partly filled plane, or with a warning of a field, did no better than predicting no change, and those with a gap of over 6 eV were about 1.2 eV off. The work and the dipole are unchecked. About a fifth of the library was added after this comparison: most of its magnets, ordered alloys and semimetals, every crystal of over 24 atoms, and those with Pr, Nd or a noble gas.", "properties": {"valence offset": {"bar": "missed, with a mean error in a change of 0.92 eV, against a bar of 0.35 and 1.76 for predicting no change", "least_change_taken_as_resolved": "0.95 eV"}, "conduction offset": {"bar": "missed, with a mean error in a change of 0.70 eV, against a bar of 0.35 and 1.42 for predicting no change", "least_change_taken_as_resolved": "0.95 eV"}}}, "known_limit": "Our DFT code often warns that a k-mesh, which is shifted off Γ, lacks the crystal's symmetry. For 107 bulk crystals with that warning, the HSE06 gaps were within 0.1 eV of VASP's. Its effect on the slabs is untested.", "warnings": ["Nothing tests how far the two crystals would react in time, or whether this interface could be grown. Other faces, endings or oxygen contents can give very different values."], "substrate": {"formula": "CuAlTe2", "space_group": "I-42d", "lattice_lengths_A": [6.017, 6.017, 11.96], "face": "(103)", "cells_in_the_ending": 1, "outer_planes_before_relaxing": "Te, Al at 0.4 Å, Te at 0.8 Å, Al at 1.2 Å", "on_the_relaxed_bare_face": "each element's outermost atom lies at a depth of 0.0 Å for Te, 1.3 Å for Al and 2.2 Å for Cu", "hse06_gap_eV": 2.11, "r2scan_rvv10_gap_without_spin_orbit_coupling_eV": 1.69, "spin_orbit_coupling_included": true, "bare_ionisation_energy_eV": 5.66, "bare_electron_affinity_eV": 3.55}, "film": {"formula": "Al2O3", "space_group": "C2/m", "lattice_lengths_A": [11.754, 2.903, 5.61], "face": "(100)", "cells_in_the_ending": 1, "outer_planes_before_relaxing": "AlO₂, Al at 0.9 Å, O₂ at 2.0 Å", "on_the_relaxed_bare_face": "each element's outermost atom lies at a depth of 0.0 Å for O and 0.2 Å for Al", "note": "The lattice lengths are the unstrained crystal's, and the bare levels the strained film's.", "hse06_gap_eV": 6.64, "r2scan_rvv10_gap_without_spin_orbit_coupling_eV": 5.57, "spin_orbit_coupling_included": false, "bare_ionisation_energy_eV": 7.86, "bare_electron_affinity_eV": 1.22}, "fit": "4 cells of Al₂O₃(100) on 1 of CuAlTe₂(103), with [010] along [010], in 65.2 Å² and 208 atoms; the film is strained by +3.6% and −3.5% in the plane and +0.4% along its normal", "values": {"valence_offset_eV": -3.27, "conduction_offset_eV": 1.26, "work_of_separation_J_per_m2": 0.35, "shortest_distance_across_A": 1.87, "interface_dipole_eV": -1.07, "alignment": "straddling (type I), with the lower conduction edge in CuAlTe₂ and the higher valence edge in CuAlTe₂"}, "standard_errors": {}, "definitions": {"valence_offset_eV": "The film's valence edge less the substrate's.", "conduction_offset_eV": "The film's conduction edge less the substrate's.", "work_of_separation_J_per_m2": "The energy to part the interface into two relaxed slabs, with the film still strained.", "shortest_distance_across_A": "The shortest distance between an atom of the substrate and one of the film.", "interface_dipole_eV": "How far joining raises the film's levels against the substrate's, from where a common vacuum level puts them."}, "search": ["the learned potential PET-MAD, with D3's dispersion, relaxed 32 placings of 2 pairs of endings, and has a work of separation of 0.35 J/m² for this one", "CuAlTe₂ ends, before relaxing and in one cell of its face, in Te, Al at 0.4 Å, Te at 0.8 Å, Al at 1.2 Å", "Al₂O₃ ends, before relaxing and in one cell of its face, in AlO₂, Al at 0.9 Å, O₂ at 2.0 Å"], "other_endings": ["in the same DFT with CuAlTe₂ ending in Cu, Te at 0.4 Å, Cu at 0.8 Å, Te at 1.3 Å, which ranks 0.09 J/m² behind: valence offset −2.82 eV, conduction offset +1.71 eV, dipole −0.65 eV and work of separation 0.25 J/m², with a bare ionisation energy of 5.69 eV for CuAlTe₂ and O–Cu nearest across (its joined cell's furthest atom, of Cu, moved 0.74 Å; less sure, for a rearranged bare slab)"], "bonding": "shortest distance across 1.87 Å (O–Al, the film's atom first); contacts within 1.17 times their covalent radii and 0.7 Å of both atoms' shortest: O–Al 1.5 per nm² at 1.87 Å, Al–Te 1.5 per nm² at 2.67 Å", "structure": {"cell_A": [[6.017, 0.0, 0.0], [-3.009, 10.827, 0.0], [0.0, 0.0, 56.0]], "symbols": "Cu Te Cu Te Al Te Al Te Cu Te Cu Te Al Te Al Te Cu Te Cu Te Al Te Al Te Cu Te Cu Te Al Te Al Te Cu Te Cu Te Al Te Al Te Cu Te Cu Te Al Te Al Te O O Al Al O O Al Al O O O O Al Al O O Al Al O O O O Al Al O O Al Al O O O O Al Al O O Al Al O O O O Al Al O O Al Al O O O O Al Al O O Al Al O O O O Al Al O O Al Al O O O O Al Al O O Al Al O O O O Al Al O O Al Al O O O O Al Al O O Al Al O O O O Al Al O O Al Al O O O O Al Al O O Al Al O O O O Al Al O O Al Al O O O O Al Al O O Al Al O O O O Al Al O O Al Al O O O O Al Al O O Al Al O O", "substrate_atoms": 48, "positions_from_the_learned_potential_A": [[2.89, 10.01, 8.87], [1.4, 9.54, 6.83], [2.52, 7.64, 8.09], [1.44, 5.44, 7.42], [2.33, 3.64, 8.92], [1.48, 1.23, 8.33], [0.04, 10.0, 8.93], [-1.38, 7.78, 9.5], [0.36, 5.5, 9.71], [4.56, 3.65, 10.3], [0.11, 1.48, 10.52], [1.5, 10.38, 11.16], [3.04, 8.25, 11.51], [1.45, 6.18, 11.95], [3.01, 4.1, 12.36], [1.5, 1.97, 12.75], [0.0, 10.77, 13.19], [-1.45, 8.69, 13.61], [0.0, 6.61, 14.02], [4.51, 4.57, 14.47], [0.0, 2.45, 14.86], [4.46, 0.37, 15.27], [3.01, 9.11, 15.69], [1.5, 6.99, 16.07], [3.01, 4.95, 16.52], [1.56, 2.87, 16.93], [3.01, 0.8, 17.35], [-1.5, 9.59, 17.79], [0.0, 7.46, 18.18], [4.46, 5.38, 18.59], [0.0, 3.3, 19.01], [4.51, 1.18, 19.4], [3.01, 9.97, 19.84], [1.56, 7.89, 20.26], [3.0, 5.81, 20.73], [1.54, 3.73, 21.1], [3.09, 1.65, 21.6], [-1.54, 10.41, 21.84], [0.02, 8.39, 22.35], [-1.3, 6.11, 22.61], [0.19, 4.09, 23.25], [4.59, 2.14, 23.73], [2.84, 10.76, 23.83], [1.46, 8.67, 24.5], [2.64, 6.44, 24.05], [1.55, 4.55, 25.37], [2.9, 2.27, 25.9], [1.66, 0.11, 25.56], [1.46, 6.22, 49.17], [1.46, 3.18, 49.15], [2.97, 1.99, 48.93], [1.46, 4.7, 48.28], [2.97, 4.73, 47.3], [2.97, 1.97, 47.11], [1.46, 2.0, 46.2], [2.97, 4.62, 45.41], [1.46, 3.51, 45.36], [1.46, 5.95, 45.22], [2.97, 4.8, 43.49], [-0.04, 7.26, 43.32], [1.46, 6.14, 43.32], [2.97, 3.35, 42.47], [1.46, 3.4, 41.53], [1.46, 5.99, 41.46], [2.97, 6.03, 40.53], [1.46, 3.25, 39.67], [2.97, 2.13, 39.67], [-0.04, 4.59, 39.5], [1.46, 3.42, 37.77], [1.46, 5.88, 37.59], [2.96, 4.76, 37.6], [1.46, 1.98, 36.74], [2.97, 2.02, 35.81], [2.97, 4.61, 35.74], [1.46, 4.66, 34.8], [2.97, 7.29, 33.94], [1.46, 6.17, 33.95], [1.46, 3.22, 33.78], [2.95, 2.05, 32.03], [-0.0, 4.49, 31.86], [1.49, 3.38, 31.86], [2.97, 6.02, 31.08], [1.49, 6.05, 30.13], [1.56, 3.24, 29.91], [0.01, 3.29, 29.02], [1.47, 6.04, 28.3], [-0.04, 4.85, 28.19], [-0.05, 7.24, 28.09], [1.46, 0.81, 49.17], [-1.55, 8.59, 49.15], [-0.04, 7.4, 48.93], [-1.55, 10.12, 48.28], [-0.04, 10.14, 47.3], [-0.04, 7.38, 47.11], [-1.55, 7.41, 46.2], [-0.04, 10.03, 45.41], [-1.55, 8.92, 45.36], [1.46, 0.54, 45.22], [-0.04, 10.21, 43.49], [-0.04, 1.84, 43.32], [1.46, 0.72, 43.32], [-0.04, 8.77, 42.47], [-1.55, 8.81, 41.53], [1.46, 0.58, 41.46], [2.97, 0.62, 40.53], [-1.55, 8.66, 39.67], [-0.04, 7.54, 39.67], [2.97, 10.0, 39.5], [-1.55, 8.83, 37.77], [1.46, 0.47, 37.59], [-0.04, 10.18, 37.6], [-1.55, 7.39, 36.74], [-0.04, 7.43, 35.81], [-0.04, 10.03, 35.74], [-1.55, 10.07, 34.8], [2.97, 1.87, 33.94], [1.46, 0.75, 33.95], [-1.55, 8.63, 33.78], [-0.04, 7.48, 32.05], [2.94, 9.93, 31.87], [-1.57, 8.81, 31.87], [2.91, 0.6, 31.03], [1.42, 0.64, 30.06], [-1.58, 8.7, 29.96], [2.91, 8.67, 29.06], [1.26, 0.42, 28.2], [2.79, 10.17, 28.18], [-0.03, 1.78, 28.11], [-1.55, 6.22, 49.17], [4.47, 3.18, 49.15], [-0.04, 1.99, 48.93], [4.47, 4.7, 48.28], [-0.04, 4.73, 47.3], [-0.04, 1.97, 47.11], [4.47, 2.0, 46.2], [-0.04, 4.62, 45.41], [4.47, 3.51, 45.36], [-1.55, 5.95, 45.22], [-0.04, 4.8, 43.49], [2.96, 7.26, 43.32], [-1.55, 6.14, 43.32], [-0.04, 3.35, 42.47], [4.47, 3.4, 41.53], [-1.55, 5.99, 41.46], [-0.04, 6.03, 40.53], [4.47, 3.25, 39.67], [-0.04, 2.13, 39.67], [2.97, 4.59, 39.5], [4.47, 3.42, 37.77], [-1.55, 5.88, 37.59], [-0.04, 4.76, 37.6], [4.47, 1.98, 36.74], [-0.04, 2.02, 35.81], [-0.04, 4.61, 35.74], [4.47, 4.66, 34.8], [-0.04, 7.29, 33.94], [-1.55, 6.17, 33.95], [4.47, 3.22, 33.78], [-0.03, 2.06, 32.03], [2.99, 4.49, 31.88], [4.49, 3.39, 31.87], [-0.02, 6.02, 31.07], [-1.53, 6.07, 30.17], [4.52, 3.27, 29.98], [3.07, 3.36, 28.98], [-1.52, 6.06, 28.36], [3.03, 4.88, 28.15], [2.96, 7.22, 28.08], [4.47, 0.81, 49.17], [1.46, 8.59, 49.15], [2.97, 7.4, 48.93], [1.46, 10.12, 48.28], [2.97, 10.14, 47.3], [2.97, 7.38, 47.11], [1.46, 7.41, 46.2], [2.97, 10.03, 45.41], [1.46, 8.92, 45.36], [4.47, 0.54, 45.22], [2.97, 10.21, 43.49], [2.96, 1.84, 43.32], [4.47, 0.72, 43.32], [2.97, 8.77, 42.47], [1.46, 8.81, 41.53], [4.47, 0.58, 41.46], [-0.04, 0.62, 40.53], [1.46, 8.66, 39.67], [2.97, 7.54, 39.67], [-0.04, 10.0, 39.5], [1.46, 8.83, 37.77], [4.47, 0.47, 37.59], [2.96, 10.18, 37.6], [1.46, 7.39, 36.74], [2.97, 7.43, 35.81], [2.97, 10.03, 35.74], [1.46, 10.07, 34.8], [-0.04, 1.87, 33.94], [4.47, 0.75, 33.95], [1.46, 8.63, 33.78], [2.96, 7.48, 32.04], [-0.08, 9.93, 31.87], [1.43, 8.81, 31.88], [-0.07, 0.61, 31.04], [4.43, 0.7, 30.14], [1.42, 8.67, 30.01], [-0.06, 8.75, 29.03], [4.48, 0.63, 28.34], [-0.04, 10.36, 28.27], [3.32, 2.08, 27.7]], "relaxed_positions_A": [[2.89, 10.01, 8.87], [1.4, 9.54, 6.83], [2.52, 7.64, 8.09], [1.44, 5.44, 7.42], [2.33, 3.64, 8.92], [1.48, 1.23, 8.33], [0.04, 10.0, 8.93], [-1.38, 7.78, 9.5], [0.36, 5.5, 9.71], [4.56, 3.65, 10.3], [0.11, 1.48, 10.52], [1.5, 10.38, 11.16], [3.04, 8.25, 11.51], [1.45, 6.18, 11.95], [3.01, 4.1, 12.36], [1.5, 1.97, 12.75], [0.0, 10.77, 13.19], [-1.45, 8.69, 13.61], [0.0, 6.61, 14.02], [4.51, 4.57, 14.47], [0.0, 2.45, 14.86], [4.46, 0.37, 15.27], [3.01, 9.11, 15.69], [1.5, 6.99, 16.07], [3.01, 4.95, 16.52], [1.56, 2.87, 16.93], [3.01, 0.8, 17.35], [-1.5, 9.59, 17.79], [0.0, 7.46, 18.18], [4.46, 5.38, 18.59], [0.0, 3.3, 19.01], [4.51, 1.18, 19.4], [3.01, 9.97, 19.84], [1.56, 7.89, 20.26], [3.02, 5.82, 20.7], [1.54, 3.75, 21.11], [3.08, 1.66, 21.59], [-1.56, 10.43, 21.84], [0.02, 8.41, 22.34], [-1.31, 6.13, 22.62], [0.15, 4.09, 23.24], [4.59, 2.13, 23.74], [2.82, 10.75, 23.82], [1.44, 8.68, 24.52], [2.66, 6.46, 24.09], [1.54, 4.54, 25.36], [2.9, 2.27, 25.89], [1.64, 0.12, 25.56], [1.45, 6.21, 49.18], [1.45, 3.17, 49.15], [2.96, 1.98, 48.94], [1.45, 4.7, 48.28], [2.96, 4.72, 47.3], [2.96, 1.96, 47.12], [1.45, 1.99, 46.2], [2.96, 4.61, 45.41], [1.45, 3.5, 45.37], [1.45, 5.94, 45.22], [2.96, 4.79, 43.49], [-0.05, 7.25, 43.32], [1.45, 6.13, 43.33], [2.96, 3.34, 42.47], [1.45, 3.39, 41.53], [1.45, 5.98, 41.46], [2.96, 6.03, 40.53], [1.45, 3.24, 39.67], [2.96, 2.12, 39.68], [-0.05, 4.58, 39.5], [1.45, 3.41, 37.77], [1.45, 5.87, 37.6], [2.96, 4.76, 37.6], [1.45, 1.97, 36.74], [2.96, 2.01, 35.81], [2.96, 4.61, 35.74], [1.45, 4.65, 34.8], [2.96, 7.28, 33.95], [1.45, 6.16, 33.95], [1.45, 3.21, 33.78], [2.94, 2.04, 32.04], [-0.01, 4.49, 31.87], [1.49, 3.37, 31.85], [2.97, 6.01, 31.07], [1.48, 6.04, 30.13], [1.55, 3.24, 29.92], [0.0, 3.29, 29.01], [1.46, 6.03, 28.28], [-0.05, 4.84, 28.2], [-0.05, 7.24, 28.1], [1.45, 0.8, 49.18], [-1.56, 8.58, 49.15], [-0.05, 7.39, 48.94], [-1.55, 10.11, 48.28], [-0.05, 10.13, 47.3], [-0.05, 7.37, 47.12], [-1.56, 7.4, 46.2], [-0.05, 10.03, 45.41], [-1.56, 8.91, 45.37], [1.45, 0.53, 45.22], [-0.05, 10.2, 43.49], [-0.05, 1.84, 43.32], [1.45, 0.72, 43.33], [-0.05, 8.76, 42.47], [-1.55, 8.8, 41.53], [1.45, 0.57, 41.46], [2.96, 0.61, 40.53], [-1.55, 8.65, 39.67], [-0.05, 7.54, 39.68], [2.96, 10.0, 39.5], [-1.55, 8.83, 37.77], [1.45, 0.46, 37.6], [-0.05, 10.17, 37.6], [-1.55, 7.38, 36.74], [-0.05, 7.43, 35.81], [-0.05, 10.02, 35.74], [-1.56, 10.06, 34.8], [2.96, 1.86, 33.95], [1.45, 0.75, 33.95], [-1.55, 8.62, 33.78], [-0.05, 7.47, 32.05], [2.93, 9.93, 31.87], [-1.58, 8.8, 31.86], [2.9, 0.6, 31.02], [1.41, 0.64, 30.06], [-1.59, 8.7, 29.97], [2.9, 8.66, 29.05], [1.26, 0.41, 28.19], [2.79, 10.16, 28.19], [-0.03, 1.77, 28.13], [-1.56, 6.21, 49.18], [4.46, 3.17, 49.15], [-0.05, 1.98, 48.94], [4.46, 4.7, 48.28], [-0.05, 4.72, 47.3], [-0.05, 1.96, 47.12], [4.46, 1.99, 46.2], [-0.05, 4.61, 45.41], [4.46, 3.5, 45.37], [-1.56, 5.94, 45.22], [-0.05, 4.79, 43.49], [2.96, 7.25, 43.32], [-1.56, 6.13, 43.33], [-0.05, 3.34, 42.47], [4.46, 3.39, 41.53], [-1.56, 5.98, 41.46], [-0.05, 6.03, 40.53], [4.46, 3.24, 39.67], [-0.05, 2.12, 39.68], [2.96, 4.58, 39.5], [4.46, 3.41, 37.77], [-1.56, 5.87, 37.6], [-0.05, 4.76, 37.6], [4.46, 1.97, 36.74], [-0.05, 2.01, 35.81], [-0.05, 4.61, 35.74], [4.46, 4.65, 34.8], [-0.05, 7.28, 33.95], [-1.55, 6.16, 33.95], [4.46, 3.21, 33.78], [-0.04, 2.05, 32.04], [2.98, 4.49, 31.89], [4.49, 3.38, 31.86], [-0.02, 6.02, 31.05], [-1.54, 6.06, 30.17], [4.51, 3.27, 29.99], [3.06, 3.35, 28.98], [-1.53, 6.05, 28.35], [3.02, 4.87, 28.16], [2.96, 7.21, 28.08], [4.46, 0.8, 49.18], [1.45, 8.58, 49.15], [2.96, 7.39, 48.94], [1.45, 10.11, 48.28], [2.96, 10.13, 47.3], [2.96, 7.37, 47.12], [1.45, 7.4, 46.2], [2.96, 10.03, 45.41], [1.45, 8.91, 45.37], [4.46, 0.53, 45.22], [2.96, 10.2, 43.49], [2.96, 1.84, 43.32], [4.46, 0.72, 43.33], [2.96, 8.76, 42.47], [1.45, 8.8, 41.53], [4.46, 0.57, 41.46], [-0.05, 0.61, 40.53], [1.45, 8.65, 39.67], [2.96, 7.54, 39.68], [-0.05, 10.0, 39.5], [1.45, 8.83, 37.77], [4.46, 0.46, 37.6], [2.96, 10.17, 37.6], [1.45, 7.38, 36.74], [2.96, 7.43, 35.81], [2.96, 10.02, 35.74], [1.45, 10.06, 34.8], [-0.05, 1.86, 33.95], [4.46, 0.75, 33.95], [1.45, 8.62, 33.78], [2.96, 7.47, 32.05], [-0.08, 9.93, 31.88], [1.43, 8.81, 31.87], [-0.08, 0.61, 31.03], [4.42, 0.69, 30.14], [1.41, 8.67, 30.02], [-0.07, 8.75, 29.03], [4.47, 0.62, 28.33], [-0.06, 10.36, 28.3], [3.32, 2.08, 27.7]], "largest_force_eV_per_A": 0.048}, "run_times": ["structure search with the learned potential PET-MAD and D3 (208 atoms): 857 s on 16 vCPUs (AMD EPYC).", "r²SCAN+rVV10 potentials and edges of a bulk crystal in our DFT code, 2 runs (8 to 10 atoms): 5 to 8 s each on 16 vCPUs (AMD EPYC, Intel Xeon).", "HSE06 band edges of a bulk crystal in our DFT code, 2 runs (8 to 10 atoms): 17 to 27 s each on 16 vCPUs (AMD EPYC, Intel Xeon).", "r²SCAN+rVV10 relaxation of a slab in our DFT code, 5 runs (48 to 208 atoms): 52 to 1,072 s each on 16 vCPUs (AMD EPYC, Intel Xeon).", "r²SCAN+rVV10 single point of a slab in our DFT code, 5 runs (48 to 208 atoms): 31 to 263 s each on 16 vCPUs (AMD EPYC, Intel Xeon)."]}